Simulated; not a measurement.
{"series": "Ions by the loss of H from RhH2X, in the gas", "what_changes": "the ligand X", "about": "These values are gathered from the members' own records, and the series may have further members that aren't given here. A pair of members is compared in the methods that have both. The methods disagree on it if two put it in opposite orders, each by more than any stated margin, and it's otherwise too close to tell if one is within that margin. Signs are counted likewise. A percentage is null where the mean size is within the margin. Agreement between methods doesn't show that they're right.", "quantities": [{"quantity": "the threshold at 0 K of dissociative attachment, with the electron on what is lost, in eV", "methods_and_checks": ["A threshold is the least energy that an electron has to bring for the parts at rest, with no barrier or resonance calculated, and a negative one means that the step gives out energy. Single points in PySCF, in a triple-zeta basis with diffuse functions (quadruple zeta for CCSD(T)), on ωB97X-D3(BJ) structures, with a shared spin–orbit shift and, unless the value is vertical, zero-point energy. A member may never have been made. Each ion has the lowest form that any start reached. Other isomers weren't searched for, and may lie lower. Thresholds of attachment aren't checked against measurements."], "members": [{"member": "e⁻ + RhH3 → RhH2 + H⁻ (X = H)", "ωB97M-V": 2.04, "PBE0-D3(BJ)": 2.15, "r²SCAN-D4": 2.25, "B2GP-PLYP-D3(BJ)": 2.36, "CCSD(T)": 2.22}, {"member": "e⁻ + RhH2F → RhHF + H⁻ (X = F)", "note": "One start of RhH2F rearranged or fell apart, and ended 0.2 eV lower in the search's def2-SVP. The values are for the intact form.", "ωB97M-V": 1.92, "PBE0-D3(BJ)": 2.06, "r²SCAN-D4": 2.18, "B2GP-PLYP-D3(BJ)": 2.21, "CCSD(T)": 2.11}, {"member": "e⁻ + RhH2Cl → RhHCl + H⁻ (X = Cl)", "note": "One start of RhH2Cl rearranged or fell apart, and ended 0.2 eV lower in the search's def2-SVP. The values are for the intact form.", "ωB97M-V": 1.88, "PBE0-D3(BJ)": 2.02, "r²SCAN-D4": 2.15, "B2GP-PLYP-D3(BJ)": 2.21, "CCSD(T)": 2.09}], "agreement": {"margin": 0.05, "all methods": {"on_each_member's_sign": {"agree": 3, "disagree": 0}, "on_each_pair's_order": {"agree": 2, "disagree": 0, "too_close_to_tell": 1}}, "PBE0-D3(BJ) against ωB97M-V": {"on_each_member's_sign": {"agree": 3, "disagree": 0}, "on_each_pair's_order": {"agree": 2, "disagree": 0, "too_close_to_tell": 1}, "mean_difference": 0.13, "mean_absolute_difference_as_percent_of_the_mean_size": 6.7, "mean_absolute_difference_in_changes_between_members_as_percent_of_their_mean_size": 18.8}, "r²SCAN-D4 against ωB97M-V": {"on_each_member's_sign": {"agree": 3, "disagree": 0}, "on_each_pair's_order": {"agree": 2, "disagree": 0, "too_close_to_tell": 1}, "mean_difference": 0.247, "mean_absolute_difference_as_percent_of_the_mean_size": 12.7, "mean_absolute_difference_in_changes_between_members_as_percent_of_their_mean_size": 37.5}, "B2GP-PLYP-D3(BJ) against ωB97M-V": {"on_each_member's_sign": {"agree": 3, "disagree": 0}, "on_each_pair's_order": {"agree": 2, "disagree": 0, "too_close_to_tell": 1}, "mean_difference": 0.313, "mean_absolute_difference_as_percent_of_the_mean_size": 16.1, "mean_absolute_difference_in_changes_between_members_as_percent_of_their_mean_size": 25.0}, "CCSD(T) against ωB97M-V": {"on_each_member's_sign": {"agree": 3, "disagree": 0}, "on_each_pair's_order": {"agree": 2, "disagree": 0, "too_close_to_tell": 1}, "mean_difference": 0.193, "mean_absolute_difference_as_percent_of_the_mean_size": 9.9, "mean_absolute_difference_in_changes_between_members_as_percent_of_their_mean_size": 18.7}}}]}